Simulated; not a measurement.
{"series": "Adsorption of the hydrides of Si, P, S and Cl on fluorinated monoclinic ZrO₂(001), with 7.5 bridging F per nm²", "what_changes": "the element", "about": "These values are gathered from the members' own records, and the series may have further members that aren't given here. A pair of members is compared in the methods that have both. The methods disagree on it if two put it in opposite orders, each by more than any stated margin, and it's otherwise too close to tell if one is within that margin. Signs are counted likewise. A percentage is null where the mean size is within the margin. Agreement between methods doesn't show that they're right.", "quantities": [{"quantity": "adsorption energy, in eV", "methods_and_checks": ["Plane-wave PAW DFT, with one adsorbate in a periodic slab's cell. A learned potential proposed the poses, r²SCAN+rVV10 relaxed the best, and the other functionals took its lowest structure, which they relaxed again on metals and left as it was elsewhere, so another form may be lower in them. Each value is for the lowest structure found in which the adsorbate stays whole, counted from the clean slab and the free adsorbate, and is negative for binding. A member that reacted in every start, or in effect in its lowest structure, is missing. Reactions weren't searched for and no barrier was calculated, so a member with no remark on a lower product may be only metastable too. Members can also differ in their cell, as each one's coverage shows, and unlike surfaces in their slab's thickness and in how fully they're ended."], "members": [{"member": "SiH4", "note": "0.9 per nm²; H bonded to the surface's Zr at 2.35 Å; its class is unchecked against measurements", "r²SCAN+rVV10": -0.42, "rev-vdW-DF2": -0.34, "RPBE-D3": -0.33, "HSE06-D3": -0.48, "ωB97M-V": -0.45}, {"member": "PH3", "note": "0.9 per nm²; P bonded to the surface's Zr at 2.88 Å; its class is unchecked against measurements", "r²SCAN+rVV10": -0.8, "rev-vdW-DF2": -0.7, "RPBE-D3": -0.64, "HSE06-D3": -0.88, "ωB97M-V": -0.79}, {"member": "H2S", "note": "0.9 per nm²; S bonded to the surface's Zr at 2.83 Å, hydrogen-bonded; its class is unchecked against measurements", "r²SCAN+rVV10": -0.87, "rev-vdW-DF2": -0.77, "RPBE-D3": -0.68, "HSE06-D3": -0.9, "ωB97M-V": -0.84}], "agreement": {"margin": 0.05, "all methods": {"on_each_member's_sign": {"agree": 3, "disagree": 0}, "on_each_pair's_order": {"agree": 2, "disagree": 0, "too_close_to_tell": 1}}, "rev-vdW-DF2 against r²SCAN+rVV10": {"on_each_member's_sign": {"agree": 3, "disagree": 0}, "on_each_pair's_order": {"agree": 3, "disagree": 0}, "mean_difference": 0.0933, "mean_absolute_difference_as_percent_of_the_mean_size": 13.4, "mean_absolute_difference_in_changes_between_members_as_percent_of_their_mean_size": 4.4}, "RPBE-D3 against r²SCAN+rVV10": {"on_each_member's_sign": {"agree": 3, "disagree": 0}, "on_each_pair's_order": {"agree": 2, "disagree": 0, "too_close_to_tell": 1}, "mean_difference": 0.147, "mean_absolute_difference_as_percent_of_the_mean_size": 21.1, "mean_absolute_difference_in_changes_between_members_as_percent_of_their_mean_size": 22.2}, "HSE06-D3 against r²SCAN+rVV10": {"on_each_member's_sign": {"agree": 3, "disagree": 0}, "on_each_pair's_order": {"agree": 2, "disagree": 0, "too_close_to_tell": 1}, "mean_difference": -0.0567, "mean_absolute_difference_as_percent_of_the_mean_size": 8.1, "mean_absolute_difference_in_changes_between_members_as_percent_of_their_mean_size": 11.1}, "ωB97M-V against r²SCAN+rVV10": {"on_each_member's_sign": {"agree": 3, "disagree": 0}, "on_each_pair's_order": {"agree": 2, "disagree": 0, "too_close_to_tell": 1}, "mean_difference": 0.00333, "mean_absolute_difference_as_percent_of_the_mean_size": 3.3, "mean_absolute_difference_in_changes_between_members_as_percent_of_their_mean_size": 13.3}}}]}